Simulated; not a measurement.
{"material": "Fm-3m MgO(100) on C2/c Bi₂Se₃O₁₀(11-1)", "family": "junctions of semiconductors and insulators", "design": {"substrate": "Bi2Se3O10", "film": "MgO", "fit": 1}, "method": "One abrupt interface between two stoichiometric slabs in vacuum, at 0 K, with the film strained to the substrate. Indices are on the axes of each space group's standard setting. Each crystal was relaxed beforehand in r²SCAN+rVV10 in VASP. The learned potential PET-MAD ranked its faces and endings, and with D3 chose the arrangement, and but for magnetic metals and some other magnets set the film's thinning and inner displacements and each slab's far face, which DFT holds as they are. r²SCAN+rVV10 in our DFT code (PAW, 480 eV, dipole correction) relaxed up to 6 Å on each side of the interface, and the same atoms of each slab alone, for up to three pairs of endings. The values are those of the pair with the highest work of separation less the cost of its two cuts, which is the potential's less what the bare slabs gain in DFT. Band edges are those of the unstrained bulk crystals in HSE06, plus any spin–orbit shift, lined up by the atoms' potentials in each slab's middle, and followed to the interface along any field there. The spin–orbit shifts of Bi₂Se₃O₁₀ are HSE06's own, on that build. They're how far the whole zone's edges move, against the mean potential, when the coupling is turned on.", "check_against_measurements": {"summary": "The valence offsets were compared with published measurements on 103 pairs, whatever face was measured, and the conduction offsets on 40, many of them derived from measured gaps. They were 0.91 and 0.93 eV off (root mean square). Half of the valence offsets were within 0.38 eV, but 19 missed by over 1 eV, and the worst by 3.9 eV. Sorted afterwards, those with a face that is said to be made neutral by a partly filled plane, or with a warning of a field, did no better than predicting no change, and those with a gap of over 6 eV were about 1.2 eV off. The work and the dipole are unchecked. About a fifth of the library was added after this comparison: most of its magnets, ordered alloys and semimetals, every crystal of over 24 atoms, and those with Pr, Nd or a noble gas.", "properties": {"valence offset": {"bar": "missed, with a mean error in a change of 0.92 eV, against a bar of 0.35 and 1.76 for predicting no change", "least_change_taken_as_resolved": "0.95 eV"}, "conduction offset": {"bar": "missed, with a mean error in a change of 0.70 eV, against a bar of 0.35 and 1.42 for predicting no change", "least_change_taken_as_resolved": "0.95 eV"}}}, "known_limit": "Our DFT code often warns that a k-mesh, which is shifted off Γ, lacks the crystal's symmetry. For 107 bulk crystals with that warning, the HSE06 gaps were within 0.1 eV of VASP's. Its effect on the slabs is untested.", "warnings": ["Only those faces of Bi₂Se₃O₁₀ that have small cells were tried, so it may have one of lower energy.", "Nothing tests how far the two crystals would react in time, or whether this interface could be grown. Other faces, endings or oxygen contents can give very different values."], "caution": "Some of these results are doubtful; see the notes after them.", "substrate": {"formula": "Bi2Se3O10", "space_group": "C2/c", "lattice_lengths_A": [15.754, 7.417, 8.029], "face": "(11-1)", "cells_in_the_ending": 1, "outer_planes_before_relaxing": "O, O at 0.9 Å, Se at 1.3 Å, BiO₂ at 1.9 Å (the cut goes through a plane of BiO₃, and leaves it partly filled, with O)", "on_the_relaxed_bare_face": "each element's outermost atom lies at a depth of 0.0 Å for O, 0.7 Å for Se and 1.3 Å for Bi", "hse06_gap_eV": 4.45, "r2scan_rvv10_gap_without_spin_orbit_coupling_eV": 3.95, "spin_orbit_coupling_included": true, "bare_ionisation_energy_eV": 8.03, "bare_electron_affinity_eV": 3.58}, "film": {"formula": "MgO", "space_group": "Fm-3m", "lattice_lengths_A": [4.185, 4.185, 4.185], "face": "(100)", "cells_in_the_ending": 1, "outer_planes_before_relaxing": "MgO, MgO at 2.1 Å", "on_the_relaxed_bare_face": "each element's outermost atom lies at a depth of 0.0 Å for O and 0.0 Å for Mg", "note": "The lattice lengths are the unstrained crystal's, and the bare levels the strained film's.", "hse06_gap_eV": 6.69, "r2scan_rvv10_gap_without_spin_orbit_coupling_eV": 5.78, "spin_orbit_coupling_included": false, "bare_ionisation_energy_eV": 6.32, "bare_electron_affinity_eV": -0.37}, "fit": "9 cells of MgO(100) on 1 of Bi₂Se₃O₁₀(11-1), with [011] along [1-10], in 79.8 Å² and 282 atoms; the film is strained by +3.4% and −2.1% in the plane and −0.2% along its normal", "values": {"valence_offset_eV": 1.07, "conduction_offset_eV": 3.31, "work_of_separation_J_per_m2": 0.57, "shortest_distance_across_A": 2.04, "interface_dipole_eV": -0.63, "alignment": "staggered (type II), with the lower conduction edge in Bi₂Se₃O₁₀ and the higher valence edge in MgO"}, "standard_errors": {}, "definitions": {"valence_offset_eV": "The film's valence edge less the substrate's.", "conduction_offset_eV": "The film's conduction edge less the substrate's.", "work_of_separation_J_per_m2": "The energy to part the interface into two relaxed slabs, with the film still strained.", "shortest_distance_across_A": "The shortest distance between an atom of the substrate and one of the film.", "interface_dipole_eV": "How far joining raises the film's levels against the substrate's, from where a common vacuum level puts them."}, "search": ["the learned potential PET-MAD, with D3's dispersion, relaxed 32 placings of 2 pairs of endings, and has a work of separation of 0.94 J/m² for this one", "Bi₂Se₃O₁₀ ends, before relaxing and in one cell of its face, in O, O at 0.9 Å, Se at 1.3 Å, BiO₂ at 1.9 Å (the cut goes through a plane of BiO₃, and leaves it partly filled, with O)", "MgO ends, before relaxing and in one cell of its face, in MgO, MgO at 2.1 Å"], "other_endings": ["in the same DFT with Bi₂Se₃O₁₀ ending in O, BiSeO at 1.4 Å, SeO₃ at 2.0 Å, O₃ at 2.4 Å, which ranks 0.05 J/m² behind: valence offset +0.82 eV, conduction offset +3.07 eV, dipole −0.78 eV and work of separation 0.47 J/m², with a bare ionisation energy of 7.93 eV for Bi₂Se₃O₁₀ and Mg–O nearest across (its joined cell's furthest atom, of O, moved 1.55 Å; less sure, for a rearranged joined cell)"], "bonding": "shortest distance across 2.04 Å (Mg–O, the film's atom first); contacts within 1.17 times their covalent radii and 0.7 Å of both atoms' shortest: Mg–O 5.0 per nm² at 2.04–2.38 Å, O–Bi 1.3 per nm² at 2.27 Å, Mg–Se 1.3 per nm² at 2.61 Å, Mg–Bi 1.3 per nm² at 2.86 Å", "structure": {"cell_A": [[8.706, 0.0, 0.0], [-2.745, 9.161, 0.0], [0.0, 0.0, 56.0]], "symbols": "O O Se Bi O O O Se O O O O Se Bi O O Bi Se O O O O Se O O O Bi O Se O O Se O Bi O O O Se O O O O Se Bi O O Bi Se O O O O Se O O O Bi O Se O O Se O Bi O O O Se O O O O Se Bi O O Bi Se O O O O Se O O O Bi O Se O O Se O Bi O O O Se O O O O Se Bi O O Bi Se O O O O Se O O O Bi Se O O Mg O Mg O Mg O Mg O Mg O Mg O Mg O Mg O Mg O Mg O Mg O Mg O Mg O Mg O Mg O Mg O Mg O Mg O Mg O Mg O Mg O Mg O Mg O Mg O Mg O Mg O Mg O Mg O Mg O Mg O Mg O Mg O Mg O Mg O Mg O Mg O Mg O Mg O Mg O Mg O Mg O Mg O Mg O Mg O Mg O Mg O Mg O Mg O Mg O Mg O Mg O Mg O Mg O Mg O Mg O Mg O Mg O Mg O Mg O Mg O Mg O Mg O Mg O Mg O Mg O Mg O Mg O Mg O Mg O Mg O Mg O Mg O Mg O Mg O Mg O Mg O Mg O Mg O Mg O Mg O Mg O", "substrate_atoms": 120, "positions_from_the_learned_potential_A": [[-0.62, 7.77, 7.52], [3.88, 4.09, 8.05], [-0.15, 7.09, 8.9], [6.09, 4.34, 9.35], [2.74, 2.09, 9.42], [8.32, 0.46, 9.21], [-1.62, 6.42, 9.65], [2.84, 3.78, 9.3], [6.01, 1.93, 9.74], [-0.19, 8.4, 10.15], [-0.5, 3.21, 9.65], [2.64, 7.89, 10.14], [7.67, 1.68, 10.05], [3.93, 0.83, 10.79], [4.12, 4.08, 10.55], [6.35, 4.63, 11.53], [-2.19, 8.18, 11.48], [2.82, 7.26, 11.64], [7.89, 1.36, 11.65], [2.12, 5.79, 11.94], [2.12, 0.54, 12.29], [4.42, 6.98, 11.98], [-0.8, 5.0, 12.25], [2.36, 3.08, 12.43], [2.16, 8.42, 12.64], [-0.97, 6.65, 12.62], [4.13, 4.43, 12.79], [5.01, 2.27, 12.92], [1.57, 1.88, 13.32], [-1.14, 4.24, 13.72], [6.05, 8.65, 13.8], [6.09, 1.92, 14.19], [2.59, 1.5, 14.62], [0.73, 8.56, 14.71], [5.66, 6.18, 14.77], [2.88, 4.44, 14.86], [5.3, 0.67, 15.04], [5.63, 7.84, 15.22], [0.53, 5.82, 15.23], [5.6, 3.21, 15.29], [2.74, 7.12, 15.47], [-0.13, 2.68, 15.66], [2.1, 5.62, 15.72], [7.11, 4.81, 15.85], [-1.49, 7.91, 15.99], [0.83, 8.99, 16.94], [3.68, 2.93, 17.09], [-0.01, 2.12, 17.21], [2.22, 5.06, 17.27], [8.05, 0.62, 17.46], [5.2, 4.53, 17.64], [1.56, 1.92, 17.7], [2.42, 9.06, 17.72], [5.49, 7.07, 17.9], [-0.79, 3.3, 18.07], [5.14, 1.55, 18.17], [-1.38, 8.34, 18.22], [-0.5, 6.24, 18.31], [4.71, 5.82, 18.74], [1.95, 8.22, 19.12], [3.29, 3.47, 19.24], [0.54, 5.87, 19.62], [5.75, 5.44, 20.04], [6.63, 3.35, 20.14], [2.86, 0.97, 20.19], [6.04, 8.39, 20.29], [-0.25, 4.62, 20.46], [2.83, 2.63, 20.64], [6.44, 0.6, 20.65], [0.05, 7.16, 20.71], [-0.06, 1.91, 20.9], [3.03, 6.63, 21.08], [8.01, 0.41, 21.15], [1.57, 8.76, 21.27], [4.42, 2.7, 21.42], [6.74, 3.78, 22.37], [-1.87, 6.88, 22.51], [3.15, 6.07, 22.64], [5.38, 9.01, 22.7], [2.51, 4.57, 22.89], [-0.35, 8.48, 23.07], [4.72, 5.87, 23.13], [-0.39, 3.85, 23.14], [2.69, 1.86, 23.32], [2.36, 7.25, 23.5], [-0.41, 5.5, 23.59], [4.52, 3.13, 23.65], [5.4, 1.03, 23.74], [1.9, 0.61, 24.17], [-0.8, 2.99, 24.57], [-2.18, 7.36, 24.76], [6.43, 0.64, 25.03], [2.99, 0.27, 25.46], [1.14, 7.33, 25.5], [5.91, 4.83, 25.45], [3.14, 3.32, 25.91], [3.01, 8.44, 25.79], [5.88, 6.44, 26.0], [0.81, 4.66, 26.44], [5.84, 1.83, 26.2], [3.02, 5.94, 26.7], [0.45, 1.78, 27.18], [2.38, 4.43, 26.89], [7.4, 3.53, 26.66], [-1.28, 6.19, 26.93], [0.99, 8.16, 27.63], [3.83, 1.74, 27.7], [0.42, 0.85, 28.54], [2.51, 3.75, 28.4], [-2.41, 8.42, 28.0], [5.31, 3.51, 28.07], [1.88, 0.95, 29.33], [2.4, 8.09, 28.71], [5.44, 6.07, 29.09], [7.82, 1.15, 29.46], [4.8, 0.5, 29.41], [-1.13, 6.86, 28.93], [5.66, 4.41, 29.5], [1.78, 6.91, 29.68], [7.37, 4.4, 29.39], [-0.93, 3.86, 48.46], [6.36, 5.39, 48.48], [6.36, 5.39, 46.39], [-0.93, 3.86, 46.37], [4.93, 6.91, 44.3], [6.36, 5.39, 44.28], [6.36, 5.39, 42.21], [-0.87, 6.91, 42.21], [-0.92, 3.86, 40.12], [6.36, 5.39, 40.12], [6.36, 5.39, 38.03], [4.88, 3.86, 38.03], [-0.92, 3.85, 35.92], [6.35, 5.39, 35.98], [6.36, 5.38, 33.87], [-0.93, 3.86, 33.89], [-0.9, 3.87, 31.68], [6.36, 5.42, 31.81], [-0.87, 6.91, 48.46], [-2.3, 8.44, 48.48], [-2.3, 8.44, 46.39], [-0.87, 6.91, 46.37], [7.73, 0.81, 44.3], [-2.3, 8.44, 44.28], [-2.3, 8.44, 42.21], [1.93, 0.81, 42.21], [-0.87, 6.91, 40.12], [-2.3, 8.44, 40.12], [-2.3, 8.44, 38.03], [4.93, 6.91, 38.03], [-0.87, 6.92, 35.94], [-2.3, 8.44, 35.97], [-2.31, 8.47, 33.82], [-0.88, 6.92, 33.93], [-0.84, 6.93, 31.95], [-2.28, 8.4, 31.7], [1.92, 0.81, 48.46], [0.5, 2.33, 48.48], [0.5, 2.33, 46.39], [1.92, 0.81, 46.37], [-0.93, 3.86, 44.3], [0.5, 2.33, 44.28], [0.5, 2.33, 42.21], [1.98, 3.86, 42.21], [1.93, 0.81, 40.12], [0.5, 2.33, 40.12], [0.5, 2.33, 38.03], [7.73, 0.81, 38.03], [1.92, 0.81, 35.92], [0.5, 2.33, 35.97], [0.49, 2.33, 33.81], [1.91, 0.8, 33.88], [1.94, 0.83, 31.63], [0.52, 2.36, 31.78], [4.88, 3.86, 48.46], [3.45, 5.39, 48.48], [3.45, 5.39, 46.39], [4.88, 3.86, 46.37], [2.03, 6.91, 44.3], [3.45, 5.39, 44.28], [3.46, 5.39, 42.21], [4.93, 6.91, 42.21], [4.88, 3.86, 40.12], [3.46, 5.39, 40.12], [3.46, 5.39, 38.03], [1.98, 3.86, 38.03], [4.88, 3.85, 35.93], [3.46, 5.39, 35.97], [3.44, 5.4, 33.85], [4.88, 3.85, 33.91], [4.83, 3.81, 31.91], [3.47, 5.35, 31.81], [4.93, 6.91, 48.46], [3.51, 8.44, 48.48], [3.51, 8.44, 46.39], [4.93, 6.91, 46.37], [4.83, 0.81, 44.3], [3.51, 8.44, 44.28], [3.51, 8.44, 42.21], [7.73, 0.81, 42.21], [4.93, 6.91, 40.12], [3.51, 8.44, 40.12], [3.51, 8.44, 38.03], [2.03, 6.91, 38.03], [4.93, 6.92, 35.92], [3.51, 8.44, 35.97], [3.51, 8.45, 33.8], [4.94, 6.92, 33.88], [4.92, 6.9, 31.74], [3.53, 8.43, 31.75], [7.73, 0.81, 48.46], [6.3, 2.33, 48.48], [6.3, 2.33, 46.39], [7.73, 0.81, 46.37], [4.88, 3.86, 44.3], [6.3, 2.33, 44.28], [6.31, 2.33, 42.21], [-0.92, 3.86, 42.21], [7.73, 0.81, 40.12], [6.31, 2.33, 40.12], [6.31, 2.33, 38.03], [4.83, 0.81, 38.03], [7.73, 0.8, 35.92], [6.31, 2.33, 35.97], [6.32, 2.31, 33.82], [7.73, 0.8, 33.86], [7.72, 0.84, 31.6], [6.29, 2.36, 31.78], [1.98, 3.86, 48.46], [0.55, 5.39, 48.48], [0.55, 5.39, 46.39], [1.98, 3.86, 46.37], [-0.87, 6.91, 44.3], [0.55, 5.39, 44.28], [0.55, 5.39, 42.21], [2.03, 6.91, 42.21], [1.98, 3.86, 40.12], [0.55, 5.39, 40.12], [0.55, 5.39, 38.03], [-0.92, 3.86, 38.03], [1.98, 3.85, 35.93], [0.55, 5.38, 35.97], [0.56, 5.37, 33.86], [1.98, 3.85, 33.89], [1.98, 3.87, 31.76], [0.53, 5.39, 31.81], [2.03, 6.91, 48.46], [0.6, 8.44, 48.48], [0.6, 8.44, 46.39], [2.03, 6.91, 46.37], [1.92, 0.81, 44.3], [0.6, 8.44, 44.28], [0.61, 8.44, 42.21], [4.83, 0.81, 42.21], [2.03, 6.91, 40.12], [0.61, 8.44, 40.12], [0.61, 8.44, 38.03], [-0.87, 6.91, 38.03], [2.03, 6.92, 35.92], [0.61, 8.44, 35.97], [0.62, 8.47, 33.84], [2.03, 6.91, 33.88], [2.02, 6.89, 31.7], [0.57, 8.44, 31.83], [4.83, 0.81, 48.46], [3.4, 2.33, 48.48], [3.4, 2.33, 46.39], [4.82, 0.81, 46.37], [1.98, 3.86, 44.3], [3.4, 2.33, 44.28], [3.4, 2.33, 42.21], [4.88, 3.86, 42.21], [4.83, 0.81, 40.12], [3.4, 2.33, 40.12], [3.4, 2.33, 38.03], [1.93, 0.81, 38.03], [4.83, 0.81, 35.92], [3.4, 2.33, 35.97], [3.39, 2.3, 33.84], [4.83, 0.81, 33.88], [4.82, 0.78, 31.6], [3.4, 2.34, 31.77]], "relaxed_positions_A": [[-0.62, 7.77, 7.52], [3.88, 4.09, 8.05], [-0.15, 7.09, 8.9], [6.09, 4.34, 9.35], [2.74, 2.09, 9.42], [8.32, 0.46, 9.21], [-1.62, 6.42, 9.65], [2.84, 3.78, 9.3], [6.01, 1.93, 9.74], [-0.19, 8.4, 10.15], [-0.5, 3.21, 9.65], [2.64, 7.89, 10.14], [7.67, 1.68, 10.05], [3.93, 0.83, 10.79], [4.12, 4.08, 10.55], [6.35, 4.63, 11.53], [-2.19, 8.18, 11.48], [2.82, 7.26, 11.64], [7.89, 1.36, 11.65], [2.12, 5.79, 11.94], [2.12, 0.54, 12.29], [4.42, 6.98, 11.98], [-0.8, 5.0, 12.25], [2.36, 3.08, 12.43], [2.16, 8.42, 12.64], [-0.97, 6.65, 12.62], [4.13, 4.43, 12.79], [5.01, 2.27, 12.92], [1.57, 1.88, 13.32], [-1.14, 4.24, 13.72], [6.05, 8.65, 13.8], [6.09, 1.92, 14.19], [2.59, 1.5, 14.62], [0.73, 8.56, 14.71], [5.66, 6.18, 14.77], [2.88, 4.44, 14.86], [5.3, 0.67, 15.04], [5.63, 7.84, 15.22], [0.53, 5.82, 15.23], [5.6, 3.21, 15.29], [2.74, 7.12, 15.47], [-0.13, 2.68, 15.66], [2.1, 5.62, 15.72], [7.11, 4.81, 15.85], [-1.49, 7.91, 15.99], [0.83, 8.99, 16.94], [3.68, 2.93, 17.09], [-0.01, 2.12, 17.21], [2.22, 5.06, 17.27], [8.05, 0.62, 17.46], [5.2, 4.53, 17.64], [1.56, 1.92, 17.7], [2.42, 9.06, 17.72], [5.49, 7.07, 17.9], [-0.79, 3.3, 18.07], [5.14, 1.55, 18.17], [-1.38, 8.34, 18.22], [-0.5, 6.24, 18.31], [4.71, 5.82, 18.74], [1.95, 8.22, 19.12], [3.29, 3.47, 19.24], [0.54, 5.87, 19.62], [5.75, 5.44, 20.04], [6.63, 3.35, 20.14], [2.86, 0.97, 20.19], [6.04, 8.39, 20.29], [-0.25, 4.62, 20.46], [2.83, 2.63, 20.64], [6.44, 0.6, 20.65], [0.05, 7.16, 20.71], [-0.06, 1.91, 20.9], [3.03, 6.63, 21.08], [8.01, 0.41, 21.15], [1.57, 8.76, 21.27], [4.42, 2.7, 21.42], [6.74, 3.78, 22.37], [-1.87, 6.88, 22.51], [3.15, 6.07, 22.64], [5.38, 9.01, 22.7], [2.51, 4.57, 22.89], [-0.35, 8.48, 23.07], [4.72, 5.87, 23.13], [-0.39, 3.85, 23.14], [2.69, 1.86, 23.32], [2.36, 7.25, 23.5], [-0.41, 5.5, 23.59], [4.52, 3.13, 23.65], [5.4, 1.03, 23.74], [1.9, 0.61, 24.17], [-0.78, 3.02, 24.57], [-2.18, 7.38, 24.68], [6.47, 0.7, 25.03], [2.98, 0.29, 25.46], [1.23, 7.35, 25.62], [5.86, 4.84, 25.36], [3.08, 3.35, 25.86], [3.17, 8.42, 25.69], [5.85, 6.46, 25.94], [0.8, 4.76, 26.41], [5.8, 1.84, 26.19], [3.01, 5.96, 26.66], [0.42, 1.88, 27.1], [2.36, 4.45, 26.87], [7.36, 3.73, 26.7], [-1.43, 6.21, 26.91], [1.24, 8.36, 27.59], [3.91, 1.73, 27.7], [0.37, 0.95, 28.45], [2.48, 3.8, 28.37], [-2.55, 8.52, 27.9], [5.29, 3.62, 28.01], [1.86, 0.92, 29.2], [2.55, 8.16, 28.78], [5.39, 6.09, 29.19], [7.8, 1.28, 29.39], [4.86, 0.57, 29.45], [-1.38, 7.17, 29.17], [5.7, 4.41, 29.52], [1.83, 6.94, 29.62], [7.38, 4.39, 29.31], [-0.89, 3.75, 48.44], [6.4, 5.27, 48.45], [6.4, 5.27, 46.36], [-0.89, 3.75, 46.34], [4.97, 6.8, 44.27], [6.4, 5.27, 44.25], [6.4, 5.27, 42.18], [-0.83, 6.8, 42.18], [-0.88, 3.75, 40.09], [6.4, 5.27, 40.09], [6.4, 5.27, 38.0], [4.92, 3.75, 38.0], [-0.88, 3.74, 35.9], [6.39, 5.28, 35.92], [6.39, 5.26, 33.84], [-0.88, 3.74, 33.82], [-0.86, 3.75, 31.65], [6.41, 5.28, 31.75], [-0.83, 6.8, 48.44], [-2.26, 8.33, 48.45], [-2.26, 8.33, 46.36], [-0.83, 6.8, 46.34], [7.77, 0.69, 44.27], [-2.26, 8.33, 44.25], [-2.26, 8.33, 42.18], [1.97, 0.69, 42.18], [-0.83, 6.8, 40.09], [-2.26, 8.33, 40.09], [-2.26, 8.33, 38.0], [4.97, 6.8, 38.0], [-0.82, 6.8, 35.93], [-2.26, 8.33, 35.93], [-2.26, 8.34, 33.92], [-0.86, 6.82, 33.87], [-0.74, 6.75, 31.93], [-2.16, 8.09, 31.09], [1.96, 0.69, 48.44], [0.54, 2.22, 48.45], [0.54, 2.22, 46.36], [1.96, 0.69, 46.34], [-0.89, 3.75, 44.27], [0.54, 2.22, 44.25], [0.54, 2.22, 42.18], [2.02, 3.75, 42.18], [1.97, 0.69, 40.09], [0.54, 2.22, 40.09], [0.54, 2.22, 38.0], [7.77, 0.69, 38.0], [1.97, 0.7, 35.92], [0.54, 2.21, 35.9], [0.53, 2.2, 33.77], [1.93, 0.66, 33.79], [2.02, 0.76, 31.57], [0.55, 2.21, 31.71], [4.92, 3.75, 48.44], [3.49, 5.27, 48.45], [3.49, 5.27, 46.36], [4.92, 3.75, 46.34], [2.07, 6.8, 44.27], [3.49, 5.27, 44.25], [3.5, 5.27, 42.18], [4.97, 6.8, 42.18], [4.92, 3.75, 40.09], [3.5, 5.27, 40.09], [3.5, 5.27, 38.0], [2.02, 3.75, 38.0], [4.92, 3.74, 35.91], [3.5, 5.28, 35.91], [3.48, 5.29, 33.81], [4.91, 3.75, 33.87], [4.86, 3.69, 31.89], [3.51, 5.24, 31.74], [4.97, 6.8, 48.44], [3.55, 8.33, 48.45], [3.55, 8.33, 46.36], [4.97, 6.8, 46.34], [4.87, 0.69, 44.27], [3.55, 8.33, 44.25], [3.55, 8.33, 42.18], [7.77, 0.69, 42.18], [4.97, 6.8, 40.09], [3.55, 8.33, 40.09], [3.55, 8.33, 38.0], [2.07, 6.8, 38.0], [4.96, 6.8, 35.91], [3.56, 8.33, 35.9], [3.56, 8.34, 33.74], [5.01, 6.84, 33.77], [4.93, 6.75, 31.62], [3.6, 8.34, 31.64], [7.77, 0.69, 48.44], [6.34, 2.22, 48.45], [6.34, 2.22, 46.36], [7.77, 0.69, 46.34], [4.92, 3.75, 44.27], [6.34, 2.22, 44.25], [6.35, 2.22, 42.18], [-0.88, 3.75, 42.18], [7.77, 0.69, 40.09], [6.35, 2.22, 40.09], [6.35, 2.22, 38.0], [4.87, 0.69, 38.0], [7.76, 0.7, 35.91], [6.35, 2.21, 35.9], [6.36, 2.21, 33.8], [7.79, 0.66, 33.75], [7.7, 0.81, 31.51], [6.32, 2.28, 31.73], [2.02, 3.75, 48.44], [0.59, 5.27, 48.45], [0.59, 5.27, 46.36], [2.01, 3.75, 46.34], [-0.83, 6.8, 44.27], [0.59, 5.27, 44.25], [0.59, 5.27, 42.18], [2.07, 6.8, 42.18], [2.02, 3.75, 40.09], [0.59, 5.27, 40.09], [0.59, 5.27, 38.0], [-0.88, 3.75, 38.0], [2.02, 3.74, 35.91], [0.6, 5.27, 35.91], [0.61, 5.24, 33.84], [2.02, 3.73, 33.83], [2.02, 3.76, 31.72], [0.59, 5.26, 31.77], [2.07, 6.8, 48.44], [0.64, 8.33, 48.45], [0.64, 8.33, 46.36], [2.07, 6.8, 46.34], [1.96, 0.69, 44.27], [0.64, 8.33, 44.25], [0.65, 8.33, 42.18], [4.87, 0.69, 42.18], [2.07, 6.8, 40.09], [0.65, 8.33, 40.09], [0.65, 8.33, 38.0], [-0.83, 6.8, 38.0], [2.08, 6.81, 35.9], [0.65, 8.33, 35.91], [0.67, 8.36, 33.8], [2.08, 6.81, 33.81], [2.06, 6.78, 31.64], [0.59, 8.33, 31.76], [4.87, 0.69, 48.44], [3.44, 2.22, 48.45], [3.44, 2.22, 46.36], [4.86, 0.69, 46.34], [2.02, 3.75, 44.27], [3.44, 2.22, 44.25], [3.44, 2.22, 42.18], [4.92, 3.75, 42.18], [4.87, 0.69, 40.09], [3.44, 2.22, 40.09], [3.44, 2.22, 38.0], [1.97, 0.69, 38.0], [4.87, 0.69, 35.9], [3.44, 2.21, 35.91], [3.42, 2.19, 33.81], [4.87, 0.7, 33.8], [4.86, 0.7, 31.6], [3.44, 2.24, 31.71]], "largest_force_eV_per_A": 0.011}, "notes_on_the_results": {"warnings": ["Bi₂Se₃O₁₀'s bare levels, and so the dipole, are those of its partly filled plane, and may be far from a real surface's. So may the line-up, where the crystals hardly bond.", "The joined cell has rearranged, moving an atom of O in Bi₂Se₃O₁₀ by 2.0 Å, and another search could end elsewhere.", "Alone, the slab of Bi₂Se₃O₁₀ has rearranged, moving an atom of O by 2.3 Å, much as in the joined cell. Its bare levels are that slab's, and the work is measured against it.", "The comparison with measurements had no search of the whole zone, and took every spin–orbit shift from r²SCAN, so it doesn't test how the edges of Bi₂Se₃O₁₀ are found here."]}, "run_times": ["structure search with the learned potential PET-MAD and D3 (282 atoms): 1,050 s on 16 vCPUs (AMD EPYC).", "r²SCAN+rVV10 potentials and edges of a bulk crystal in our DFT code, 2 runs (2 to 30 atoms): 6 to 12 s each on 16 vCPUs (AMD EPYC, Intel Xeon).", "HSE06 band edges of a bulk crystal in our DFT code (30 atoms): 10 s on 60 vCPUs (AMD EPYC).", "HSE06 band edges of a bulk crystal in our DFT code (2 atoms): 4 s on 16 vCPUs (AMD EPYC).", "r²SCAN+rVV10 relaxation of a slab in our DFT code, 7 runs (120 to 282 atoms): 97 to 3,787 s each on 16 vCPUs (AMD EPYC, Intel Xeon).", "r²SCAN+rVV10 single point of a slab in our DFT code, 5 runs (120 to 282 atoms): 62 to 660 s each on 16 vCPUs (Intel Xeon).", "HSE06 band edges of Bi₂Se₃O₁₀, at listed points and over the zone, in our DFT code (30 atoms): 31 s on 16 vCPUs (Intel Xeon).", "HSE06 band edges of Bi₂Se₃O₁₀ over the zone, without and with spin–orbit coupling, each started from r²SCAN, in our DFT code (30 atoms): 659 s on 16 vCPUs (Intel Xeon).", "HSE06 band edges of MgO, at listed points and over the zone, in our DFT code (2 atoms): 10 s on 16 vCPUs (Intel Xeon)."]}